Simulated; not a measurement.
{"formula": "Ta5Ni4As4", "space_group": "I4/m", "property": "orbital make-up of the electronic states", "method": {"name": "r²SCAN, with Löwdin's projections of the states", "program": "our DFT code", "known_error": "In our tests on 61 crystals, our DFT code and VASP agreed within 0.05 eV on a centre and 1 point on a share nine times in ten, but another choice of orbitals often changes a share by 10 to 60% of itself, and typically moves a centre by 0.1 eV, or by 0.3 for an early metal's d and 0.7 for a metal's p."}, "notes": ["Our DFT code projects the states on free atoms' orbitals, made orthogonal by Löwdin's method, and our own script averages over energy, so counts and shares are approximate.", "A shell's centre is the mean energy of the middle 80% of its filled states, over all its element's atoms, and its marks are the means around their 10% and 90% points. Its count includes its share of the bonds, so a formally empty shell has one too.", "Energies are from the Fermi level, and states are counted down to −12 eV, or −17 for Ta 5d, As 4s and As 4p. A shell may have gaps between its marks, so its centre is a mean and needn't be a level. Weight in a distant band can pull a mark far out, and the centre too.", "Densities of states are of both spins, and are converged to about 5%, except beside narrow peaks and in dips. Those at the Fermi level are averaged over about 0.1 eV, so beside a steep edge they take in its tail.", "The rest of the states lies in shells that aren't named, such as most elements' outer s, or in no orbital, as between the atoms. Most metals' empty p shells aren't projected on, so their neighbours' counts and shares take in part of that weight.", "These states are calculated without spin–orbit coupling, which would split Ta 5d."], "values": {"filled_shells": {"Ta 5d": {"electrons_per_atom": 4.2, "centre_eV": -3.16, "lower_mark_eV": -7.6, "upper_mark_eV": -0.7}, "Ni 3d": {"electrons_per_atom": 8.9, "centre_eV": -2.22, "lower_mark_eV": -4.1, "upper_mark_eV": -0.8}, "As 4s": {"electrons_per_atom": 1.4, "centre_eV": -13.39, "lower_mark_eV": -14.2, "upper_mark_eV": -9.9}, "As 4p": {"electrons_per_atom": 3.7, "centre_eV": -5.77, "lower_mark_eV": -7.7, "upper_mark_eV": -3.0}}, "states_at_the_fermi_level_per_eV_per_atom": 0.39, "mean_states_per_eV_per_atom_in_ranges_from_the_fermi_level": {"−1.5 to 0 eV": 0.8, "−0.3 to 0 eV": 0.46, "0 to 0.3 eV": 0.34, "0 to 1.5 eV": 0.45}, "shares_at_the_fermi_level_percent": {"Ta 5d": 52, "Ni 3d": 36, "As 4p": 7, "As 4s": 1, "the rest": 5}, "states_at_the_fermi_level_per_eV_per_atom_of_its_element": {"Ta 5d": 0.53, "Ni 3d": 0.46, "As 4s": 0.012, "As 4p": 0.086}}, "structure": {"cell": {"a": 10.121, "c": 3.641}, "sites": [["Ta", "2a", 0, 0, 0], ["Ta", "8h", 0.3059, 0.3704, 0], ["Ni", "8h", 0.1086, 0.5851, 0], ["As", "8h", 0.0573, 0.2588, 0]], "relaxed_in": "r²SCAN", "starting_structure": "a guess, made by putting other elements into another crystal's structure, and relaxing or resizing it with learned potentials"}, "ground_state": {"method": "r²SCAN", "program": "our DFT code", "energy_above_hull_meV_per_atom": 50, "magnetic_order": "none"}, "notes_on_the_results": {"notes": ["Within 1.5 eV of the Fermi level the density of states, per eV and atom and averaged over about 0.1 eV, is highest (1.23) at −1.25 eV. Within 1.5 eV of the Fermi level it is lowest (0.33) at +0.20 eV."]}, "run_times": {"this_property": ["Our DFT code, r²SCAN single point with density of states (13 atoms, 10×10×10 k-mesh, 19×19×19 k-mesh for the density of states): 66 s on 16 vCPUs (AMD EPYC)."]}}